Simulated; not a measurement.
{"formula": "BaRh5As2", "space_group": "Immm", "property": "Bader charges", "method": {"name": "r²SCAN, with Bader's analysis of the density", "program": "our DFT code", "known_error": "In our tests on over 100 crystals, our DFT code's and VASP's mean charges of an element differed by 0.01 e in the median, and by about 0.3 e at most, in perchlorates, where our DFT code's match a calculation with all the electrons."}, "notes": ["A Bader charge is not an oxidation state: in a salt it's usually smaller, and in an alloy it also counts how the atoms share the space.", "Our own script averages the atoms' charges, and gives any maximum of the density on a bond between two like atoms of a non-metal or metalloid to those atoms.", "Electrons between the atoms, as in an electride, count as an atom's unless the density has a maximum there."], "structure": {"cell": {"a": 3.974, "b": 7.027, "c": 9.984}, "sites": [["Ba", "2a", 0, 0, 0], ["Rh", "2d", 0.5, 0, 0.5], ["Rh", "8l", 0, 0.1924, 0.3464], ["As", "4j", 0.5, 0, 0.2643]], "relaxed_in": "r²SCAN", "starting_structure": "a guess, made by putting other elements into a known structure and scaling its cell"}, "values": {"mean_charges_e": {"Ba": 1.25, "Rh": -0.26, "As": 0.01}, "mean_basin_volumes_Å3": {"Ba": 22.7, "Rh": 17.4, "As": 14.8}}, "ground_state": {"method": "r²SCAN", "program": "our DFT code", "energy_above_hull_meV_per_atom": 62, "magnetic_order": "none"}, "run_times": {"this_property": ["Our DFT code, r²SCAN single point with Bader charges (8 atoms, 640 k-points): 31 s on 4 vCPUs (AMD EPYC)."]}}